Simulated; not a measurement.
{"series": "Pairs of F on a site of O with a defect on a site of Sc in bixbyite Sc2O3, at the charge +1", "what_changes": "the partner", "about": "These values are gathered from the members' own records, and the series may have further members that aren't given here. A pair of members is compared in the methods that have both. The methods disagree on it if two put it in opposite orders, each by more than any stated margin, and it's otherwise too close to tell if one is within that margin. Signs are counted likewise. A percentage is null where the mean size is within the margin. Agreement between methods doesn't show that they're right.", "quantities": [{"quantity": "the relaxation volume with the Fermi level tied to the conduction band's edge, in Å³", "methods_and_checks": ["Plane-wave PAW DFT, from supercells' stresses, with each method on its own lattice. Against measurements, and as a share of their mean size, HSE06 missed the volumes of 12 dopants in Si, Ge, GaAs and diamond by 20% on average, the pressure shifts of 16 levels in Si, Ge, GaAs and InP by 19%, and the traceless dipoles of 6 defects in Si and diamond by 26%, with every clear sign right. Most of those levels' shifts are largely the band's own. No other host was checked, and so no oxide or nitride."], "members": [{"member": "Al on a site of Sc", "HSE06": -5.2, "DD-r²SCAN": -5.6, "r²SCAN": -5.4}, {"member": "Zr on a site of Sc", "HSE06": 6.4, "DD-r²SCAN": 6.3, "r²SCAN": 6.6}], "agreement": {"margin": 0.7, "all methods": {"on_each_member's_sign": {"agree": 2, "disagree": 0}, "on_each_pair's_order": {"agree": 1, "disagree": 0}}, "DD-r²SCAN against HSE06": {"on_each_member's_sign": {"agree": 2, "disagree": 0}, "on_each_pair's_order": {"agree": 1, "disagree": 0}, "mean_difference": -0.25, "mean_absolute_difference_as_percent_of_the_mean_size": 4.3, "mean_absolute_difference_in_changes_between_members_as_percent_of_their_mean_size": 2.6}, "r²SCAN against HSE06": {"on_each_member's_sign": {"agree": 2, "disagree": 0}, "on_each_pair's_order": {"agree": 1, "disagree": 0}, "mean_difference": 0.0, "mean_absolute_difference_as_percent_of_the_mean_size": 3.4, "mean_absolute_difference_in_changes_between_members_as_percent_of_their_mean_size": 3.4}}}]}